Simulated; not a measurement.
{"material": "amorphous Al₇₁Si₂₉ oxide", "family": "silicate, aluminate and oxynitride glasses", "design": {"Al": 71, "Mg": 0, "Sr": 0, "La": 0, "Y": 0, "Sc": 0, "Ta": 0, "Ti": 0, "nitrogen": 0}, "nominal_atomic_percent": {"Al": 26.84, "Si": 10.96, "O": 62.19}, "method": "One small cell of this glass, which a learned potential quenched from the melt. r²SCAN in the DFT code relaxed the atoms without spin, in a cell whose volume the potential had set, and HSE06 was run on the result. A gap lies between a cell's highest filled and lowest empty levels at Γ, so tail and defect states count. The formation energy is from the elements' crystals and O₂ and N₂ molecules, with no correction. The quench is many orders of magnitude faster than any real melt's, and the glass has no hydrogen or pores, so a deposited film may be denser or lighter. This composition may crystallise or unmix when it is really melted.", "check_against_measurements": "None of these values has been checked against measurements.", "atoms_in_the_cell": {"Al": 22, "O": 51, "Si": 9}, "shows_crystalline_order": false, "formation_energy_ev_per_atom": -3.054, "r2scan_gap_ev": 4.201, "hse06_gap_ev": 5.332, "relaxation": {"converged": true, "steps": 5, "energy_change_ev": -0.058, "largest_force_left_ev_per_angstrom": 0.016}, "structure_from_the_learned_potential": {"cubic_cell_side_angstrom": 10.066, "positions_angstrom": {"Al": [[2.076, 3.708, 7.164], [3.914, 6.697, 9.769], [9.966, 9.664, 1.657], [3.564, 3.925, 0.242], [6.473, 4.113, 0.464], [5.244, 6.028, 2.285], [8.278, 6.738, 5.594], [8.542, 9.213, 7.028], [8.74, 9.871, 4.14], [1.111, 6.239, 6.779], [4.792, 2.911, 5.634], [6.944, 8.564, 1.502], [9.194, 2.012, 7.102], [7.731, 1.322, 1.8], [3.423, 1.627, 8.139], [5.305, 1.19, 0.141], [3.311, 6.33, 4.939], [0.63, 0.254, 9.148], [0.138, 4.16, 4.926], [9.439, 2.683, 0.307], [7.421, 2.162, 4.968], [6.164, 0.429, 7.194]], "O": [[1.729, 7.784, 7.259], [7.838, 0.637, 7.683], [0.923, 5.043, 8.075], [8.801, 7.685, 7.88], [2.767, 3.109, 8.889], [8.871, 1.155, 5.475], [0.163, 9.849, 7.334], [0.074, 6.69, 9.954], [8.518, 8.52, 5.362], [1.492, 4.3, 3.867], [8.762, 3.736, 3.948], [5.141, 2.945, 0.264], [7.72, 2.835, 0.823], [7.08, 4.611, 8.966], [9.812, 5.824, 5.716], [7.514, 1.121, 3.502], [8.397, 9.103, 2.419], [3.82, 0.653, 0.731], [3.399, 8.092, 0.54], [3.835, 3.03, 4.193], [3.291, 2.435, 6.603], [9.494, 1.302, 1.464], [0.528, 3.098, 6.358], [6.933, 6.113, 6.785], [7.928, 3.356, 6.766], [2.31, 0.215, 8.191], [5.701, 7.664, 2.258], [0.436, 9.538, 3.475], [1.447, 9.888, 0.735], [9.913, 1.861, 8.854], [6.586, 0.255, 0.926], [4.789, 6.937, 8.313], [9.48, 9.195, 9.92], [6.292, 8.73, 6.986], [5.913, 1.468, 5.805], [2.039, 7.433, 4.402], [2.498, 5.267, 6.17], [2.916, 9.399, 2.854], [0.265, 4.128, 0.435], [7.539, 6.074, 4.185], [2.53, 5.54, 9.932], [2.158, 9.778, 5.478], [2.901, 3.579, 1.77], [5.357, 4.021, 6.931], [4.847, 5.425, 0.609], [4.684, 7.077, 5.661], [3.875, 5.508, 3.402], [7.563, 7.528, 0.231], [5.04, 0.945, 8.447], [6.372, 3.565, 4.493], [6.632, 4.802, 2.205]], "Si": [[6.82, 4.446, 7.401], [1.686, 9.346, 6.95], [8.93, 7.685, 9.498], [0.91, 5.329, 9.688], [2.96, 3.991, 3.293], [1.907, 8.995, 4.042], [5.582, 7.235, 6.967], [2.979, 9.472, 1.218], [7.365, 4.572, 3.686]]}}, "structure_relaxed_by_dft": {"cubic_cell_side_angstrom": 10.066, "positions_angstrom": {"Al": [[2.092, 3.721, 7.145], [3.91, 6.694, 9.762], [9.965, 9.664, 1.659], [3.562, 3.925, 0.248], [6.474, 4.11, 0.471], [5.245, 6.031, 2.287], [8.285, 6.727, 5.594], [8.51, 9.197, 7.049], [8.736, 9.881, 4.146], [1.127, 6.258, 6.756], [4.787, 2.899, 5.615], [6.945, 8.553, 1.504], [9.212, 2.016, 7.094], [7.738, 1.306, 1.803], [3.426, 1.639, 8.124], [5.301, 1.184, 0.153], [3.33, 6.328, 4.928], [0.618, 0.255, 9.149], [0.141, 4.161, 4.912], [9.45, 2.69, 0.326], [7.426, 2.177, 4.972], [6.162, 0.432, 7.207]], "O": [[1.721, 7.807, 7.26], [7.832, 0.635, 7.699], [0.914, 5.065, 8.062], [8.818, 7.666, 7.879], [2.776, 3.112, 8.88], [8.874, 1.163, 5.473], [0.139, 9.861, 7.336], [0.073, 6.698, 9.969], [8.52, 8.519, 5.373], [1.495, 4.333, 3.86], [8.751, 3.729, 3.964], [5.144, 2.94, 0.266], [7.725, 2.828, 0.83], [7.073, 4.6, 8.967], [9.822, 5.826, 5.701], [7.517, 1.122, 3.508], [8.399, 9.113, 2.413], [3.82, 0.656, 0.766], [3.4, 8.095, 0.524], [3.833, 3.027, 4.171], [3.285, 2.426, 6.587], [9.501, 1.301, 1.469], [0.537, 3.106, 6.351], [6.943, 6.108, 6.789], [7.922, 3.345, 6.761], [2.294, 0.228, 8.178], [5.709, 7.663, 2.275], [0.441, 9.516, 3.473], [1.451, 9.875, 0.741], [9.924, 1.872, 8.864], [6.59, 0.25, 0.923], [4.78, 6.923, 8.301], [9.468, 9.199, 9.912], [6.309, 8.719, 7.008], [5.925, 1.467, 5.817], [2.04, 7.433, 4.444], [2.515, 5.278, 6.174], [2.929, 9.35, 2.854], [0.258, 4.148, 0.427], [7.523, 6.081, 4.188], [2.523, 5.54, 9.931], [2.139, 9.799, 5.469], [2.878, 3.566, 1.761], [5.35, 4.014, 6.922], [4.84, 5.42, 0.615], [4.706, 7.076, 5.649], [3.878, 5.506, 3.392], [7.56, 7.531, 0.219], [5.028, 0.945, 8.454], [6.369, 3.572, 4.5], [6.636, 4.803, 2.21]], "Si": [[6.815, 4.43, 7.397], [1.658, 9.366, 6.939], [8.932, 7.683, 9.495], [0.907, 5.341, 9.673], [2.955, 3.987, 3.28], [1.912, 8.987, 4.049], [5.596, 7.224, 6.967], [2.983, 9.465, 1.226], [7.363, 4.575, 3.699]]}}, "run_times": ["a learned potential's quench at 7 K/ps in LAMMPS, 4 melts to a run, 4 runs (402 atoms): 4,842 to 4,930 s each on 4 vCPUs (AMD EPYC).", "a learned potential's quench of 6 small cells in LAMMPS (82 atoms): 234 s on 4 vCPUs (Intel Xeon).", "r²SCAN relaxation, 6 runs (82 atoms): 10 to 29 s each on 16 vCPUs (AMD EPYC, Intel Xeon).", "r²SCAN single point, 6 runs (82 atoms): 5 to 12 s each on 16 vCPUs (AMD EPYC, Intel Xeon).", "HSE06 single point, 6 runs (82 atoms): 11 to 30 s each on 16 vCPUs (AMD EPYC, Intel Xeon)."]}